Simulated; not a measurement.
{"formula": "Ca2GaBr", "space_group": "P2_1/m", "property": "plasma frequency and Fermi velocity", "method": {"name": "r²SCAN+rVV10", "program": "The DFT code and BoltzTraP2 26.3.1", "known_error": "In our tests on 28 metals, its plasma frequencies missed the measured ones by 13% in the median and were mostly too high, most of all in the magnets Fe and FeSn, at 1.7 and 2.6 times the measured."}, "notes": ["BoltzTraP2 interpolated the bands from 5406 irreducible k-points. The sums over the Fermi surface are at 300 K, without spin–orbit coupling. The plasma frequency is Drude's, unscreened. All electrons are taken to have one mean free path λ, which isn't calculated. Correlations that make electrons heavier are left out."], "caution": "Some of these results are doubtful; see the notes after them.", "values": {"plasma_frequency_eV": 0.46, "rms_fermi_velocity_1e5_m_per_s": 1.41, "resistivity_times_mean_free_path_1e-16_ohm_m2": 374, "lowest_plasma_frequency_eV": 0.37, "highest_plasma_frequency_eV": 0.56, "resistivity_times_mean_free_path_along_best_axis_1e-16_ohm_m2": 287, "resistivity_times_mean_free_path_along_worst_axis_1e-16_ohm_m2": 551}, "structure": {"cell": {"a": 5.963, "b": 4.219, "c": 8.726, "beta": 101.65}, "sites": [["Ca", "2e", 0.17, 0.25, 0.1467], ["Ca", "2e", 0.3128, 0.25, 0.7032], ["Ga", "2e", 0.6332, 0.25, 0.0487], ["Br", "2e", 0.7766, 0.25, 0.5842]], "relaxed_in": "r²SCAN+rVV10", "starting_structure": "a guess, made by putting other elements into another crystal's structure, and relaxing or resizing it with learned potentials"}, "ground_state": {"method": "r²SCAN+rVV10", "program": "dft", "energy_above_hull_meV_per_atom": 0, "magnetic_order": "none"}, "notes_on_the_results": {"notes": ["The plasma frequency is 0.56 eV along b, 0.43 at 23° from [10−1] and 0.37 along [101], with a root mean square of 0.46. On their own k-mesh, these sums have 0.11 states per eV and atom at the Fermi level.", "The resistivity times λ is 287 × 10⁻¹⁶ Ω m² along b, 367 at 12° from [10−1] and 551 at 10° from [101], with a harmonic mean of 374.", "In this method it has few carriers, whose number rests on a slight overlap of the bands, so these figures are only rough.", "The remaining notes are on the crystal's structure and ground state.", "The ground state's bands, in r²SCAN+rVV10, touch or overlap only slightly, and that functional can close a real gap."]}, "run_times": {"this_property": ["r²SCAN+rVV10 single point with band energies, 10 runs (8 atoms, 210 k-points): from 10 s (bands at 102 k-points) to 1.8 min (bands at 2,703 k-points) on 16 vCPUs (Intel Xeon), summing to 5.7 min.", "BoltzTraP2, band interpolation and Boltzmann transport, 4 runs (8 atoms, 4 bands): from 2 s (102 irreducible k-points) to 16 s (1,995 irreducible k-points) on 4 vCPUs (Intel Xeon), summing to 23 s.", "BoltzTraP2, band interpolation and Boltzmann transport (8 atoms, 4 bands, 5,406 irreducible k-points): 69 s on 32 vCPUs (AMD EPYC).", "Together these used 2.1 vCPU-hours."]}}